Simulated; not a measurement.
{"reaction": "WHBr4 + H2 → WH2Br3 + HBr", "what": "Hydrogenolysis in the gas: one H of H2 takes the place of Br on W, and that leaves with the other.", "about": "One reaction of two uncharged molecules in the gas. The first is a precursor for atomic layer or chemical vapour deposition, a fragment of one or the product of its earlier exchanges, and the other a co-reactant, etchant, by-product or radical that it may meet. Such reactions run where doses overlap, and are only analogues of those on a surface. The reaction was listed by rule, so the same pair may react faster in another way, and its molecules may never have been made. Each is taken as a monomer, though some, such as BH3 and many of Al's, dimerise. Formulas show which atoms are joined, and no multiple bonds.", "method": {"program": "PySCF 2.15.1, in Gaussian basis sets with density fitting. Elements beyond Kr have scalar-relativistic core potentials, and lighter ones no relativity.", "search": "The learned potential OrbMol-v2 searched each molecule's shapes, conformers and spins. It sought the path from random guesses with the bonds half made, and by drawing the free molecules together, and followed each saddle down on both sides. Isomers of one complex are taken to interconvert freely.", "structures": "The lowest few forms of each molecule and the lowest path's saddles were relaxed in ωB97X-D3(BJ), in def2-TZVP with def2-SVP on C and H. So were that path's intermediates, and the reactants' complex and the deepest one where the potential binds them by over 34 kJ/mol, in one whole spin. That functional also gave the harmonic vibrations (by finite differences), the dipoles, the Mayer bond orders and the Hirshfeld charges, whose free atoms are spherical, spin-restricted Hartree–Fock ones. A structure that is marked as repeated is ωB97X-V's instead, as are its vibrations.", "energies": "Single points on those structures in def2-TZVPD, with no counterpoise correction. ωB97M-V is the main method, and each molecule has the spin that is lowest in it. Open shells are unrestricted, and so is a singlet saddle, pair's complex or molecule with a partly filled d shell, where ωB97X-D3(BJ) finds that lower. Those states were tested for stability only in that functional, from which the others start. The d⁰ molecules of Cr, Ru and Os were tested too, unless a doubt says otherwise, but are taken as open shells only where all four functionals prefer that by 8 kJ/mol or more, since exact exchange favours it. Other singlet molecules are restricted and untested. r²SCAN has no exact exchange, and usually puts barriers too low. Spin–orbit coupling is left out, but for the levels of free O, OH and halogen atoms, which are from separate first-order PBE0 runs in our DFT code.", "CCSD(T)": "On restricted Hartree–Fock orbitals with a frozen core, in def2-TZVPP, plus MP2's change on going to def2-QZVPP. It isn't extrapolated to a complete basis. Transition metals' outer s and p shells, and the d shells of Ga to Br and In to I, are correlated in these valence bases with no counterpoise correction, which overbinds their saddles and complexes (by up to 26 kJ/mol, or 39%, in a few tests in MP2).", "thermal_terms": "Ideal gases at 1 bar, of rigid rotors with unscaled harmonic vibrations, each in one conformer. The entropy of modes under about 100 cm⁻¹ is damped by Grimme's formula. All the methods share these terms.", "rates": "Transition-state theory from the free reactants over each saddle, with Eckart's tunnelling. That is in series with their meeting, as hard spheres 5 Å across, and with the products' parting, by detailed balance with such a meeting (or for a single product, with its falling apart at kT/h). They're forward rates, in the limit of high pressure, with any complex in a steady state. An error of 10 kJ/mol changes one eightfold at 300 °C. The shared entropies' error can be tenfold too, and isn't in the spread."}, "known_errors": ["Against measurements on small molecules, ωB97M-V missed three of our five marks. Its reaction enthalpies are off by 7 kJ/mol on average (8%) in 27 cases with no transition metal, which passed, and by 20 (24%) in 14 with one, which missed. Its 16 rates of abstraction are off threefold on average, which passed. Its 12 other rates are off twentyfold, and their changes between like cases by 106%, which missed. The worst are its only two of transition metals: Ti(NMe2)4 with NH3 is ten million times too slow, for no known reason, and Fe(CO)4 with H2, which changes spin, 20,000 times too fast. Its 20 activation energies are off by 7 kJ/mol (42%), which missed. In that order CCSD(T), which lacks that Ti case, is off by 6%, 16%, elevenfold, eightfold and 21%. Four more cases have no calculated rate. Nearly all the rates are of silanes and germanes, and none is of Mo, W, Ru, Rh or Ir, nor of an exchange between centres, a silylation, an addition to an oxo or a transfer of O.", "In 47 random cases with a rate, most of them small, a separate search from other random starts gave one over ten times higher in 1 (2%), by 300,000 times, and over ten times lower in 2.", "DFT refines only the potential's lowest saddle for a stage, unless that fails. "], "molecules": {"WHBr4": {"spin": "doublet", "reacting_bonds": ["W–Br 2.42 Å, order 1.16"], "charges_e": ["W +0.38"], "dipole_D": 0.37, "symmetry_number": 2}, "H2": {"spin": "singlet", "reacting_bonds": ["H–H 0.76 Å, order 1.00"], "dipole_D": 0.0, "symmetry_number": 2}, "WH2Br3": {"spin": "doublet", "reacting_bonds": ["W–H 1.66 Å, order 0.92"], "charges_e": ["W +0.35"], "dipole_D": 0.55, "symmetry_number": 1}, "HBr": {"spin": "singlet", "reacting_bonds": ["H–Br 1.42 Å, order 0.99"], "dipole_D": 0.95, "symmetry_number": 1}}, "reaction_enthalpy_at_298_K_kJ_mol": {"ωB97M-V": 62.4, "PW6B95-D3(BJ)": 80.5, "PBE0-D3(BJ)": 72.8, "r²SCAN-D4": 83.1, "CCSD(T)": 67.8, "range": "20.7 kJ/mol, 28% of their mean size", "signs": "agree"}, "of_which_zero_point_kJ_mol": 4.6, "reaction_entropy_at_298_K_J_mol_K": 42.4, "ωB97M-V_reaction_free_energy_at_1_bar_kJ_mol": {"100 °C": 46.2, "200 °C": 41.7, "300 °C": 37.2, "400 °C": 32.8}, "paths": [{"whole_spin": "doublet", "tries": 240, "path": "The lowest found. A lower one may exist.", "stages": [{"repeated": "So it was repeated in ωB97X-V, which gave any structure and vibrations here. ", "saddle_between": "the reactants' complex and the products' complex, by descents in DFT", "imaginary_mode_cm-1": "600i", "enthalpy_over_the_free_reactants_at_298_K_kJ_mol": {"ωB97M-V": 83.6, "PW6B95-D3(BJ)": 86.7, "PBE0-D3(BJ)": 73.9, "r²SCAN-D4": 77.9, "CCSD(T)": 80.7, "range": "12.8 kJ/mol, 16% of their mean size", "signs": "agree"}, "of_which_zero_point_kJ_mol": 6.7, "entropy_at_298_K_J_mol_K": -115.2, "parting": ["W–Br 2.77 Å, order 0.55", "H–H 1.12 Å, order 0.24"], "forming": ["W–H 1.76 Å, order 0.64", "H–Br 1.65 Å, order 0.52"], "other_bonds_between_the_two": ["W–H 2.01 Å, order 0.21"], "charge_on_the_first_reactants_atoms_e": -0.06, "spin_on_them": 0.99, "structure_Å": "W 0.00 0.00 0.00; Br -1.40 1.43 -1.92; Br -0.63 -1.96 -1.32; Br -1.33 1.17 1.63; Br 1.60 -1.01 1.45; H 0.85 1.44 -0.13; H 0.10 0.76 -1.86; H 1.00 0.26 -1.42"}]}], "rates": {"°C": [100, 200, 300, 400], "log10_rate_constant_cm3_per_molecule_and_s": {"ωB97M-V": [-24.0, -21.4, -19.7, -18.5], "PW6B95-D3(BJ)": [-24.5, -21.8, -20.0, -18.7], "PBE0-D3(BJ)": [-22.7, -20.3, -18.8, -17.7], "r²SCAN-D4": [-23.3, -20.8, -19.2, -18.1], "CCSD(T)": [-23.6, -21.1, -19.4, -18.2], "range": [1.8, 1.5, 1.2, 1.0]}, "ωB97M-V_log10_chance_per_collision": [-15.2, -12.7, -11.0, -9.8], "ωB97M-V_limited_at_300_°C_by": "a saddle", "ωB97M-V_tunnelling_factor_at_the_highest_saddle": [1.3, 1.2, 1.1, 1.1]}, "doubts": ["An open 5d shell has strong spin–orbit coupling, which is left out, and can move these energies by tens of kJ/mol."], "run_times": ["search over shapes, conformers and spins, with the learned potential OrbMol-v2, 4 runs (2 to 6 atoms): 12 to 17 s each on 4 vCPUs (AMD EPYC, Intel Xeon).", "ωB97X-D3(BJ) relaxations and vibrations, and single points in four functionals, in PySCF, 3 runs (6 atoms): 1,287 to 2,818 s each on 16 vCPUs (AMD EPYC, Intel Xeon).", "ωB97X-D3(BJ) relaxations and vibrations, and single points in four functionals, in PySCF, 2 runs (2 atoms): 8 to 10 s each on 4 vCPUs (AMD EPYC).", "search for a reaction's path, with the learned potential OrbMol-v2, 2 runs (8 atoms): 289 to 335 s each on 16 vCPUs (AMD EPYC).", "ωB97X-D3(BJ) saddle search and vibrations, and single points in four functionals, in PySCF (8 atoms): 10,569 s on 8 vCPUs (Intel Xeon).", "ωB97X-V saddle search and vibrations, and single points in four functionals, in PySCF (8 atoms): 2,925 s on 32 vCPUs (AMD EPYC).", "CCSD(T) in a triple-zeta basis, and MP2 in that and a quadruple-zeta one, in PySCF, 2 runs (6 to 8 atoms): 5,415 to 10,457 s each on 32 vCPUs (AMD EPYC).", "CCSD(T) in a triple-zeta basis, and MP2 in that and a quadruple-zeta one, in PySCF, 2 runs (2 atoms): 4 to 6 s each on 4 vCPUs (AMD EPYC).", "search for forms with the ligands in other places, with the learned potential OrbMol-v2 (6 atoms): 22 s on 4 vCPUs (AMD EPYC).", "CCSD(T) in a triple-zeta basis, and MP2 in that and a quadruple-zeta one, in PySCF (6 atoms): 3,387 s on 16 vCPUs (AMD EPYC)."]}